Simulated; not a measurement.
{"formula": "SrNiRhGe2", "space_group": "P4/nmm", "property": "plasma frequency and Fermi velocity", "method": {"name": "r²SCAN", "program": "The DFT code and BoltzTraP2 26.3.1", "known_error": "In our tests on 28 metals, its plasma frequencies missed the measured ones by 13% in the median and were mostly too high, most of all in the magnets Fe and FeSn, at 1.7 and 2.6 times the measured."}, "notes": ["BoltzTraP2 interpolated the bands from 288 irreducible k-points. The sums over the Fermi surface are at 300 K, without spin–orbit coupling. The plasma frequency is Drude's, unscreened. All electrons are taken to have one mean free path λ, which isn't calculated. Correlations that make electrons heavier are left out."], "values": {"plasma_frequency_eV": 4.04, "rms_fermi_velocity_1e5_m_per_s": 5.22, "resistivity_times_mean_free_path_1e-16_ohm_m2": 16.6, "lowest_plasma_frequency_eV": 3.28, "highest_plasma_frequency_eV": 4.37, "resistivity_times_mean_free_path_along_best_axis_1e-16_ohm_m2": 13.8, "resistivity_times_mean_free_path_along_worst_axis_1e-16_ohm_m2": 28.2}, "structure": {"origin_choice": 2, "cell": {"a": 4.206, "c": 10.087}, "sites": [["Sr", "2c", 0.25, 0.25, 0.2565], ["Rh", "2a", 0.75, 0.25, 0], ["Ni", "2c", 0.25, 0.25, 0.6197], ["Ge", "2b", 0.75, 0.25, 0.5], ["Ge", "2c", 0.25, 0.25, 0.8703]], "relaxed_in": "r²SCAN", "starting_structure": "a guess, made by putting other elements into a known structure and scaling its cell"}, "ground_state": {"method": "r²SCAN", "program": "dft", "energy_above_hull_meV_per_atom": 27, "magnetic_order": "none"}, "notes_on_the_results": {"notes": ["The plasma frequency is 4.37 eV in the ab plane and 3.28 along c, with a root mean square of 4.04. On their own k-mesh, these sums have 0.41 states per eV and atom at the Fermi level.", "The resistivity times λ is 13.8 × 10⁻¹⁶ Ω m² in the ab plane and 28.2 along c, with a harmonic mean of 16.6."]}, "run_times": {"this_property": ["r²SCAN single point with band energies (10 atoms, 256 k-points, bands at 50 k-points): 32 s on 4 vCPUs (Intel Xeon).", "r²SCAN single point with band energies, 4 runs (10 atoms, 256 k-points): from 17 s (bands at 126 k-points) to 29 s (bands at 320 k-points) on 16 vCPUs (Intel Xeon), summing to 86 s.", "BoltzTraP2, band interpolation and Boltzmann transport, 3 runs (10 atoms, 7 bands): from 4 s (50 irreducible k-points) to 5 s (126 irreducible k-points) on 4 vCPUs (AMD EPYC), summing to 13 s.", "Together these used 26 vCPU-minutes."]}}